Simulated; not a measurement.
{"series": "Competing phases: a (hkl) superlattice of rock-salt MgO and BeO, with 3 and 1 planes of cations in turn, stress-free", "what_changes": "the layers' plane", "about": "These values are gathered from the members' own records, and the series may have further members that aren't given here. A pair of members is compared in the methods that have both. The methods disagree on it if two put it in opposite orders, each by more than any stated margin, and it's otherwise too close to tell if one is within that margin. Signs are counted likewise. A percentage is null where the mean size is within the margin. Agreement between methods doesn't show that they're right.", "quantities": [{"quantity": "its energy over the compounds into which it could split, in meV per formula unit", "methods_and_checks": ["DFT in VASP at 0 K, in small ordered cells, from structures that the learned potential PET-MAD proposed. Each functional has its own relaxations, but for HSE06, which is on the r²SCAN+rVV10 structures. For such cells it has no check against measurements."], "members": [{"member": "(001)", "r²SCAN+rVV10": 300.2, "PBEsol": 287.3, "LDA": 299.6, "HSE06": 295.0}, {"member": "(110)", "r²SCAN+rVV10": 255.0, "PBEsol": 250.0, "LDA": 263.8, "HSE06": 250.1}, {"member": "(111)", "note": "From some starts the learned potential relaxed the rock-salt cell into another structure, which it put about 46 meV per formula unit lower, so that cell is probably only metastable.", "r²SCAN+rVV10": 264.8, "PBEsol": 253.3, "LDA": 268.4, "HSE06": 257.2}], "agreement": {"margin": 1.5, "all methods": {"on_each_member's_sign": {"agree": 3, "disagree": 0}, "on_each_pair's_order": {"agree": 3, "disagree": 0}}, "PBEsol against r²SCAN+rVV10": {"on_each_member's_sign": {"agree": 3, "disagree": 0}, "on_each_pair's_order": {"agree": 3, "disagree": 0}, "mean_difference": -9.8, "mean_absolute_difference_as_percent_of_the_mean_size": 3.6, "mean_absolute_difference_in_changes_between_members_as_percent_of_their_mean_size": 17.5}, "LDA against r²SCAN+rVV10": {"on_each_member's_sign": {"agree": 3, "disagree": 0}, "on_each_pair's_order": {"agree": 3, "disagree": 0}, "mean_difference": 3.93, "mean_absolute_difference_as_percent_of_the_mean_size": 1.6, "mean_absolute_difference_in_changes_between_members_as_percent_of_their_mean_size": 20.8}, "HSE06 against r²SCAN+rVV10": {"on_each_member's_sign": {"agree": 3, "disagree": 0}, "on_each_pair's_order": {"agree": 3, "disagree": 0}, "mean_difference": -5.9, "mean_absolute_difference_as_percent_of_the_mean_size": 2.2, "mean_absolute_difference_in_changes_between_members_as_percent_of_their_mean_size": 6.0}}}]}